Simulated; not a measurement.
{"formula": "Sr4P2O", "space_group": "I4/mmm", "property": "phonon spectrum", "method": {"name": "harmonic phonons by finite displacements in r²SCAN+rVV10", "program": "Our DFT code for the forces and phonopy 4.13 for the interpolation, with our own scripts for the force constants and sums", "known_error": "In our tests of r²SCAN, 11 of 136 crystals with a measured structure had an imaginary mode, and in 7 crystals whose lowest mode was at 20i to 73i cm⁻¹, VASP's lay within 9 cm⁻¹ of it."}, "notes": ["The force constants are from frozen waves at 4 distinct wavevectors, on a superlattice that is at least 9 Å across.", "The LO–TO splitting is from Born charges and ε∞ found by perturbation theory in our DFT code with r²SCAN.", "The optical frequencies at Γ are without the shift of the longitudinal modes.", "The zone's boundary is listed only where a wave doubles the cell.", "The dispersion's lines are in the reciprocal axes of the conventional cell, and run from Γ up to the wave that doubles the primitive cell. A point with * is interpolated, which is least sure for the lowest branches, and can make a real mode imaginary. At ζ = 0 the longitudinal modes have their shift for that direction. On a superlattice under 10 Å across, a low mode with * can be off by half or more, as one was in our test of HfVGe.", "A negative frequency is an imaginary one.", "Wavevectors q are in the reciprocal axes of the conventional cell.", "The remaining notes are on the crystal's structure and ground state.", "The gap in r²SCAN+rVV10 is typically 20 to 30% too narrow, by our tests."], "caution": "Some of these results are doubtful; see the notes after them.", "values": {"has_imaginary_modes": true, "most_imaginary_frequency_cm-1": -22, "most_imaginary_at": "q = (1/2, 1/2, 0)", "highest_frequency_cm-1": 480, "optical_frequencies_at_gamma_cm-1": [60, 60, 77, 77, 86, 86, 134, 134, 139, 145, 145, 168, 168, 184, 239, 261, 388, 388], "highest_longitudinal_frequency_at_gamma_cm-1": 428, "frequencies_at_zone_boundary_cm-1": {"q = (1/2, 1/2, 0)": [-22, 27, 52, 57, 92, 103, 110, 114, 122, 158, 162, 162, 171, 174, 178, 187, 231, 233, 264, 473, 473], "q = (0, 0, 1)": [46, 46, 55, 55, 77, 80, 80, 84, 108, 133, 137, 137, 140, 140, 169, 169, 186, 289, 289, 388, 388], "q = (1/2, 0, 1/2)": [48, 54, 60, 71, 73, 94, 98, 102, 130, 145, 145, 148, 150, 157, 187, 206, 217, 247, 249, 395, 480]}, "dispersion_cm-1": {"(ζ, 0, 0)": {"ζ = 0": [0, 0, 0, 60, 72, 77, 77, 86, 86, 134, 139, 145, 145, 168, 168, 184, 222, 239, 261, 388, 428], "ζ = 1/4*": [41, 50, 59, 67, 73, 77, 82, 94, 104, 131, 139, 146, 161, 162, 186, 199, 221, 235, 253, 392, 454], "ζ = 1/2*": [40, 60, 62, 71, 78, 82, 99, 115, 125, 143, 145, 145, 150, 161, 189, 199, 228, 238, 252, 395, 480], "ζ = 3/4*": [24, 60, 62, 67, 79, 80, 85, 90, 125, 128, 140, 143, 157, 162, 168, 195, 203, 260, 262, 392, 443], "ζ = 1": [46, 46, 55, 55, 77, 80, 80, 84, 108, 133, 137, 137, 140, 140, 169, 169, 186, 289, 289, 388, 388]}, "(ζ, ζ, 0)": {"ζ = 0": [0, 0, 0, 60, 72, 77, 77, 86, 86, 134, 139, 145, 145, 168, 168, 184, 222, 239, 261, 388, 428], "ζ = 1/8*": [37, 41, 57, 62, 65, 69, 83, 87, 100, 135, 135, 150, 152, 171, 184, 185, 218, 237, 256, 399, 436], "ζ = 1/4*": [53, 54, 57, 67, 68, 78, 92, 113, 122, 133, 141, 154, 162, 175, 184, 207, 217, 233, 248, 428, 453], "ζ = 3/8*": [25, 39, 53, 64, 87, 88, 117, 117, 120, 147, 152, 158, 173, 175, 179, 195, 232, 234, 255, 459, 468], "ζ = 1/2": [-22, 27, 52, 57, 92, 103, 110, 114, 122, 158, 162, 162, 171, 174, 178, 187, 231, 233, 264, 473, 473]}, "(0, 0, ζ)": {"ζ = 0": [0, 0, 0, 60, 60, 77, 86, 86, 118, 134, 134, 139, 145, 145, 168, 168, 229, 261, 298, 388, 388], "ζ = 1/4*": [15, 15, 27, 60, 60, 77, 85, 85, 117, 134, 134, 139, 144, 144, 168, 168, 221, 266, 298, 388, 388], "ζ = 1/2*": [29, 29, 53, 59, 59, 77, 83, 83, 114, 135, 135, 137, 143, 143, 168, 168, 205, 276, 296, 388, 388], "ζ = 3/4*": [41, 41, 57, 57, 74, 77, 81, 81, 110, 135, 136, 136, 141, 141, 169, 169, 192, 283, 293, 388, 388], "ζ = 1": [46, 46, 55, 55, 77, 80, 80, 84, 108, 133, 137, 137, 140, 140, 169, 169, 186, 289, 289, 388, 388]}}, "density_of_states": {"bin_width_cm-1": 25, "percent_of_modes": [1, 7, 14, 12, 8, 13, 13, 8, 5, 6, 4, 0, 0, 0, 0, 2, 2, 2, 3, 1], "percent_imaginary": 0.2}, "mean_frequency_cm-1": null, "zero_point_energy_meV_per_atom": null, "vibrational_entropy_J_per_K_mol_atoms": null, "isochoric_heat_capacity_J_per_K_mol_atoms": null}, "structure": {"cell": {"a": 4.785, "c": 15.935}, "sites": [["Sr", "4c", 0, 0.5, 0], ["Sr", "4e", 0, 0, 0.1748], ["P", "4e", 0, 0, 0.3647], ["O", "2a", 0, 0, 0]], "relaxed_in": "r²SCAN+rVV10", "starting_structure": "a guess, made by putting other elements into a known structure and scaling its cell"}, "ground_state": {"method": "r²SCAN+rVV10", "program": "our DFT code", "energy_above_hull_meV_per_atom": 0, "magnetic_order": "none"}, "notes_on_the_results": {"notes": ["There are imaginary modes at 1 of the 4 wavevectors that were calculated. The lowest calculated mode is 22i cm⁻¹ at q = (1/2, 1/2, 0). It has 97% of its kinetic energy on Sr. Sr moves furthest. So the crystal would probably distort at 0 K, unless zero-point motion prevents it. Heat can make such a structure stable, which harmonic phonons can't show.", "The sums over the modes don't count as values, since they need every mode to be real. With every imaginary mode, which is 0.2% of all, taken as a real one of the same size, the sums over the zone give a mean frequency of 163 cm⁻¹, a zero-point energy of 30.3 meV per atom, and at 298 K an entropy of 37.1 and a heat capacity of 23.3 J/(K·mol of atoms). The lowest gap in the spectrum runs from 299 to 388 cm⁻¹.", "The remaining notes are on the crystal's structure and ground state.", "The crystal's relaxation began in space group I4mm with 7 atoms in the primitive cell, and ended within 0.03 Å of the higher symmetry of space group I4/mmm."]}, "run_times": {"this_property": ["Our DFT code, r²SCAN+rVV10 single point (7 atoms, 200 k-points): 19 s on 4 vCPUs (Intel Xeon).", "Our DFT code, r²SCAN+rVV10 single point, 24 runs: from 9 s (7 atoms, 200 k-points) to 35 s (14 atoms, 100 k-points) on 16 vCPUs (Intel Xeon), summing to 7.5 min.", "Our DFT code, r²SCAN DFPT permittivity and Born charges with their ground state (7 atoms, 100 k-points, 600-point k-mesh for the density and further k-points of its own for the field's response): 2.2 min on 4 vCPUs (Intel Xeon).", "phonopy, phonon spectrum and thermal properties from given force constants (7 atoms): 2 s on 4 vCPUs (AMD EPYC).", "phonopy, phonon density of states from given force constants (7 atoms): 2 s on 4 vCPUs (AMD EPYC).", "phonopy, phonon dispersion from given force constants (7 atoms): 1 s on 4 vCPUs (AMD EPYC).", "Together these used 2.2 vCPU-hours."]}}